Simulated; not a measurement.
{"property": "local vibrational modes of a defect", "host": "polar orthorhombic HfO₂", "formula": "HfO2", "defect": "F on a site of O paired with N on a site of O", "symbol": "F_O–N_O", "charge": "+2", "space_group_of_the_host": "Pca2_1", "series": ["Local modes of N on a site of O paired with another defect, in polar orthorhombic HfO₂", "Local modes of F_O–N_O in polar orthorhombic HfO₂, by charge", "Local modes of F_O–N_O(+2) across hosts"], "method": "Every value is calculated by DFT, and not measured, in the plane-wave PAW program VASP 6.6.1, and is in the meta-GGA r²SCAN unless it's under another method's name. The cell has 96 sites, on the lattice of r²SCAN in our DFT code, with one mean-value k-point, a cutoff of 500 eV and the PAW files F_GW_new, Hf_sv_GW, N_GW_new and O_GW_new. Its charge has a uniform background, and its forces no correction for that. Each run began with a rough one in PBEsol, from neutral atoms, whose mismatch in charge can set off a BRMIX warning there. The form and spin that it starts from were the lowest at this charge in HSE06, in a search of many sites, shapes and spins in our DFT code, on an earlier build, in which this charge is stable for some Fermi levels. That leaves out states whose carrier spreads into the host's bands. Such a search misses a lower form in about 4% of cases. r²SCAN relaxed that start, and moved each light atom (N#2 and F#1) by ±0.02 Å along three axes. The other force constants began as the perfect supercell's in r²SCAN, with guessed springs for new bonds. Those that a local mode needs were then calculated, by further moves along it, until at least 95% of it lay along calculated moves. That analysis is by our own code. To compare methods, the screened hybrid HSE06 and the GGAs PBEsol and RPBE were each set to relax the defect in that cell, and to move it there along the highest of those modes, up to three (only the highest of a degenerate set), allowing for a small change in their shape. All keep that one lattice. Each method's own would change its values. There is no dispersion term, spin–orbit coupling, temperature or zero-point expansion of the lattice.", "lab_check": "For modes of heavier atoms, r²SCAN passed a check against 45 measured lines in semiconductors, with none in an oxide. It found no mode for one. Its harmonic values of the rest were 2.0% off on average and 9% at worst, and its changes between defects in one host were 8% off, with the right sign in 269 of the 270 that were over 3%. HSE06 was about 2% off, and PBEsol and RPBE 3 to 4% too low. Over both H and heavier atoms, 45 isotope shifts were 4.6% off. Most of the measured lines were read in abstracts, reviews and tables, and no mode in a gap of the host's bands was among them.", "known_error": "In 95 defects in oxides, nitrides and other crystals with wide gaps, a cell of about twice this size changed local modes by 0.5% on average and 2.6% at most, but for one that relaxed otherwise. A 2×2×2 k-mesh changed those of about 120 defects by 0.2% on average and 3% at most. Harder PAW files at 950 eV changed 115 defects' modes by 0.5% on average and 7% at most. Moving every atom changed three defects' by at most 0.2%. A mode near a band's edge can count as local in one cell and not in another, and one can be missed if it's weakly localised, above all in a gap, or if it lies mostly on a displaced neighbour. Under 1,000 cm⁻¹ HSE06's values, which come from its forces, are now and then rough. ", "definitions": "A local mode here lies outside the perfect crystal's phonon bands (over 1% above their top, or in a gap and 2.5% clear of them), and has at least 30% of its kinetic energy on the light atoms and their neighbours. The defect's other atoms may have modes of their own, which are given apart, and only where they were calculated and lie over 2% above the bands. The point group is that of the atoms within about 3 Å of the defect, to 0.05 Å. Modes that it makes degenerate are given as one, at their mean, since the cell's shape and its k-points can split them, and can lower the point group too. Wavenumbers are harmonic unless they're called anharmonic, and are for each element's commonest isotope. Whether a mode shows in infrared absorption or Raman scattering isn't calculated. A light atom's force constants and own wavenumbers are with every other atom held, along its three principal axes, and aren't lines of a spectrum. Its quartiles are those of the wavenumbers among which its kinetic energy along that axis is shared once all atoms move. Inside the host's bands these are rough, since they rest mostly on the perfect crystal's force constants, and are no sharp lines. A small v is a vacancy.", "structure_in_r²SCAN": {"shape": "One F lies on a 3-fold site of O, with 3 Hf at 2.15 to 2.36 Å and 5 O at 2.50 to 2.78 Å. One N lies 0.36 Å from a 3-fold site of O, with 1 O at 1.56 Å and 3 Hf at 2.15 to 2.32 Å. Those two atoms are 2.82 Å apart. Of the host's other atoms, these have drawn apart: Hf–O from 2.14 to 3.06 Å.", "point_group": "C1", "atoms_Å": {"F#1": "0.000 0.000 0.000", "N#2": "-0.940 -0.188 -2.651", "O#3": "0.561 -0.619 -2.720", "Hf#4": "0.894 -1.851 0.634", "Hf#5": "0.490 1.251 -1.936", "Hf#6": "-2.146 -1.814 -1.921", "Hf#7": "-1.895 0.993 0.650", "Hf#8": "-1.767 0.953 -4.488", "O#9": "-0.792 2.283 -0.653", "O#10": "2.485 -0.712 -0.210"}, "largest_force_left_eV/Å": 0.009}, "electrons_in_r²SCAN": {"net_spin_μB": 0, "least_gap_within_one_spin_at_the_k_point_eV": 4.01, "energies_of_other_net_spins_above_it_unrelaxed_eV": {"2 μB": 3.38}}, "top_of_the_host's_phonon_bands_in_r²SCAN": "786 cm⁻¹, from the force constants of a perfect cell of 144 sites. Those lack the long-range field of the longest longitudinal optical waves, which may lie higher, or in a gap. Without that field a gap among the optical bands can also close, and a mode in it then isn't listed.", "local_modes": [{"r²SCAN_wavenumber_cm⁻¹": 799, "degeneracy": 1, "lies": "2% above the host's phonon bands, but so near them that the longest longitudinal optical waves, which the cell lacks, may reach it", "shares_of_its_kinetic_energy": {"N#2": 0.42, "O#3": 0.27}, "moves_for_a_longest_of_1": {"N#2": "-0.89 -0.44 0.09", "O#3": "0.44 -0.52 -0.32", "O#9": "-0.10 0.04 0.11", "O#10": "0.01 -0.04 -0.03"}, "changes_of_bonds_with_those_moves": {"N#2–O#3": 1.32, "N#2–Hf#5": 0.89, "N#2–Hf#6": -0.89}, "isotopes_in_r²SCAN": [{"change": "¹⁵N in place of ¹⁴N at N#2", "no_value": "It then mixes with other modes, or no longer counts as local."}, {"change": "¹⁸O in place of ¹⁶O at O#3", "no_value": "It then mixes with other modes, or no longer counts as local."}], "by_method_cm⁻¹": {"r²SCAN": 799, "HSE06": 845, "PBEsol": 798, "RPBE": 785, "r²SCAN on a shifted 2×2×2 k-mesh": 800}, "methods'_range_as_%_of_their_mean": 7.4}], "light_atoms_in_r²SCAN": [{"atom": "N#2", "neighbours_Å": {"O#3": 1.563, "Hf#5": 2.151, "Hf#6": 2.152, "Hf#8": 2.316}, "principal_axes": [{"axis": "-0.76 -0.63 0.13", "force_constant_eV/Å²": 25.1, "own_wavenumber_cm⁻¹": 698, "quartiles_cm⁻¹": [630, 730, 800]}, {"axis": "-0.63 0.69 -0.34", "force_constant_eV/Å²": 13.7, "own_wavenumber_cm⁻¹": 516, "quartiles_cm⁻¹": [270, 560, 640]}, {"axis": "-0.13 0.34 0.93", "force_constant_eV/Å²": 9.64, "own_wavenumber_cm⁻¹": 433, "quartiles_cm⁻¹": [350, 440, 490]}]}, {"atom": "F#1", "neighbours_Å": {"Hf#4": 2.151, "Hf#7": 2.236, "Hf#5": 2.357, "O#9": 2.503, "O#10": 2.593}, "principal_axes": [{"axis": "-0.63 0.76 -0.17", "force_constant_eV/Å²": 13.1, "own_wavenumber_cm⁻¹": 433, "quartiles_cm⁻¹": [360, 420, 470]}, {"axis": "0.67 0.42 -0.62", "force_constant_eV/Å²": 6.89, "own_wavenumber_cm⁻¹": 314, "quartiles_cm⁻¹": [250, 290, 340]}, {"axis": "0.40 0.50 0.77", "force_constant_eV/Å²": 4.17, "own_wavenumber_cm⁻¹": 244, "quartiles_cm⁻¹": [190, 230, 260]}]}], "bonds_by_method_Å": {"N#2–O#3": {"r²SCAN": 1.563, "HSE06": 1.52, "PBEsol": 1.537, "RPBE": 1.573, "r²SCAN on a shifted 2×2×2 k-mesh": 1.561}, "mean from F#1 to Hf#4 and Hf#7": {"r²SCAN": 2.193, "HSE06": 2.198, "PBEsol": 2.197, "RPBE": 2.193, "r²SCAN on a shifted 2×2×2 k-mesh": 2.193}}, "host_crystal": {"primitive_cell_Å": ["0.0000 5.0301 0.0000", "0.0000 0.0000 5.0588", "5.2461 0.0000 0.0000"], "supercell_matrices": {"96 sites": [[0, 0, 2], [1, 2, 0], [-2, 0, 1]]}}, "run_times": ["r²SCAN relaxation, force constants and local modes, in VASP, in the small cell (96 atoms): 2,290 s on 32 vCPUs (AMD EPYC).", "HSE06 relaxation and displacements, in VASP, in the small cell (96 atoms): 5,588 s on 32 vCPUs (AMD EPYC).", "PBEsol relaxation and displacements, in VASP, in the small cell (96 atoms): 949 s on 16 vCPUs (Intel Xeon).", "RPBE relaxation and displacements, in VASP, in the small cell (96 atoms): 739 s on 16 vCPUs (Intel Xeon).", "r²SCAN relaxation and displacements, in VASP, in the small cell, on a 2×2×2 k-mesh (96 atoms): 1,527 s on 32 vCPUs (AMD EPYC).", "r²SCAN single point at another spin, in VASP, in the small cell (96 atoms): 281 s on 32 vCPUs (AMD EPYC)."]}